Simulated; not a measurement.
{"film": "amorphous In–Zn oxide (In:Zn = 1:3)", "defect": "an added H₂ molecule", "series": "H₂ molecules in amorphous In–Zn oxide (In:Zn = 1:3), from site to site", "method": "Plane-wave PAW DFT in our DFT code, at the one k-point (¼, ¼, ¼) and at the film's own fixed lattice. r²SCAN found the structures, with the middle of a smooth cutoff at 330 eV in the searches and then at 540 eV. HSE06, DD-PBE0 and HISS are single points at those structures, at 510 eV. DD-PBE0 has 1/ε∞ = 0.252 of exact exchange, by the film's calculated ε∞, and HISS is a double range-separated hybrid. An even number of electrons was relaxed without spin, and then tested for a lower magnetic state in r²SCAN, but in the hybrids only at saddles with a narrow gap. \"HSE06, relaxed\" is no single point, but has each structure converged again in HSE06. At each charge DFT relaxed starting structures about the site, and for a full shell that stayed there a learned potential proposed more. The lowest form at the site was taken, which needn't be the lowest in the cell. Where hops were searched, it then settled, step by step, into any lower minimum that it reaches with its electrons kept, either over less than 0.2 eV or, if that minimum is no hop away, by a way no higher than its lowest hop. Values are for the settled form unless they say otherwise. Only intact H₂ was searched, and a split pair may lie lower. Its turning is treated as a harmonic vibration, which is crude in a wide void. A hop moves an O or H by over 1.5 Å to another site, or changes what an H is bonded to. It keeps any trapped electrons at every minimum and saddle on its way, and in r²SCAN has a barrier back of at least 0.15 eV. Its barrier is r²SCAN's highest saddle over the start, with no zero-point energy or correction for images. Where it has several, those within 0.1 eV of that one were tested too, and some lower ones, as where its prefactor is large. Its rate adds the waiting time over any of them that lengthens the wait by a quarter or more in some method. An untested one may still be the slowest. A rate is along that one way, and counts no time in any minimum but the start. A hop's end may fall further. A single hop may be undone, so these aren't the activation energies of diffusion. Climbing-image nudged elastic bands (NEBs) ran towards the likeliest neighbouring minima. A saddle was sought at each hump, and any that converged was relaxed down both sides, until saddles, or NEBs with no hump, joined the two ends, or a few rounds had run. The lowest hops found are given, with each sort of end in turn. Rates are from harmonic transition-state theory with quantum modes and no thermal expansion, times Skodje and Truhlar's tunnelling factor for a parabolic barrier. A prefactor is one saddle's rate divided by exp(−barrier/kT), so it includes the zero-point energy, which the barrier leaves out. Every method's rate has r²SCAN's prefactor, in which any other mode within 15 cm⁻¹ of zero counts as 15. The modes are the whole cell's, at the lower cutoff. Structures and charges are r²SCAN's. In, Ga and Zn count as bonded to O within 2.65, 2.35 and 2.5 Å, and to H within 2.45, 2.2 and 2.25. A bond to O is broken or made if it passes that by 0.15 Å on both sides. Coordinates are in Å from the O, the vacant site, the H or the middle of two H.", "film's_making": "The film is modelled by 7 cubic, periodic and stoichiometric cells of 153 atoms, with no surface and no hydrogen of their own. A learned potential cooled each from a melt, at 30 K/ps from 1,900 to 700 K, at no pressure. Most compositions were cooled more slowly, but those like this one then tend to crystallise. 3 more of this film's cells were dropped for beginning to crystallise. r²SCAN relaxed the cells to zero pressure, though a cube keeps a shear stress of about 1 GPa, and aged them: it put a vacancy (neutral, and +2) or a proton at each O, or a hydride beside each metal atom, relaxed, undid that and relaxed again, and kept any form that was over 0.04 eV lower with no O–O or metal–metal bond. A wider search can still find lower ones. A sputtered or ALD film isn't made so, and its structure may differ.", "known_errors": "At 34 sites r²SCAN's search was repeated with twice the effort and another seed. Of their 50 lowest barriers, 37 stayed within 0.05 eV. The rest moved by a median of 24%, and three several-fold, mostly as the defect began in another form. At the full cutoff and with opposite finite differences, 12 hops' r²SCAN prefactors moved by 0.08 of a decade (root mean square; 20%), but the harmonic approximation itself wasn't tested. Converged again in cells eight times as large, in r²SCAN at the lower cutoff, 61 barriers moved by 0.10 eV (root mean square; 12% of their mean), and most where the defect rearranges the film widely. Nine more had saddles whose filled level lay over r²SCAN's conduction edge or within 0.3 eV of it, and at least four of those ionised. Even with their electrons kept at the defect, the nine fell by 25% on average (17% in HSE06 at those structures), and two by over 75%. At the same structures, 31 r²SCAN barriers differed in VASP by 0.05 eV (root mean square; 6%). Against the RPA at the same structures, 36 barriers of defects with H were on average 12% lower in r²SCAN, and 7 to 8% in HSE06 and DD-PBE0, while HISS's scattered by 12%. For 24 of bare vacancies, the root mean square difference was 5% in HSE06 and DD-PBE0, 10% in r²SCAN and 14% in HISS.", "lab_check": "We found no measured barrier or rate that is known to be this defect's, so these values are unchecked. Models of films' anneals and transistors' drift that were built on like calculations have missed their tests against measurements.", "cell": {"atoms": "In18 Zn54 O81", "side_Å": 12.4, "film's_density_g/cm³": 6.03}, "site": "cell 5, site 95, an O that was chosen beside its cell's widest void", "charges": [{"charge": "0", "start": {"hydrogen_is": "one H on metal and a hydroxyl", "hydrogen": [{"nearest_O_Å": 1.017, "next_O_Å": 3.07, "between_those_O_Å": 3.73, "nearest_O's_metals": "Zn at 1.97 Å (4 O), Zn at 2.00 Å (4 O), Zn at 2.05 Å (4 O)", "other_H_Å": 1.303, "Bader_charge_e": 0.56}, {"nearest_O_Å": 2.31, "its_metals": "Zn at 1.63 Å (4 O)", "other_H_Å": 1.303, "Bader_charge_e": -0.44}]}, "search": "99 relaxations at neighbouring places, 50 NEBs and 71 saddles", "ionising": "It can give electrons to the conduction band, as it becomes two hydroxyls. In r²SCAN the lowest such way found has its top 1.67 eV over the start. That is only an upper bound, and has no rate, since the band lies well over its true edge at this k-point.", "hops": [{"hop": "from one H on metal and a hydroxyl to H₂", "saddles_on_the_way": 2, "H_moves_Å": [2.19, 3.43], "film's_change": {"furthest_move": "O by 0.33 Å"}, "saddle": {"its_unstable_mode_moves_most": "H", "hydrogen": [{"nearest_O_Å": 1.994, "other_H_Å": 0.754, "Bader_charge_e": 0.09}, {"nearest_O_Å": 2.507, "other_H_Å": 0.754, "Bader_charge_e": -0.12}], "atoms_within_3.5_Å_of_the_moving_H_xyz": "H 0.00 0.00 0.00; H 0.46 -0.41 -0.43; Zn -0.04 1.97 1.14; Zn -1.30 -1.28 1.45; O -1.39 -2.04 -0.43; O -1.11 0.63 2.17; O 1.74 1.81 0.16; O 1.76 -0.78 -1.90; Zn 1.95 1.15 -1.71; O -0.87 2.83 -0.41; In -2.59 -0.58 -1.50; O 0.22 -2.01 2.43; In 2.76 0.65 1.52; O -3.25 0.38 0.22; Zn 0.37 -1.03 -3.18", "imaginary_wavenumber_cm⁻¹": 228}, "end": {"hydrogen_is": "H₂", "hydrogen": [{"nearest_O_Å": 2.394, "other_H_Å": 0.755, "Bader_charge_e": -0.02}, {"nearest_O_Å": 2.173, "other_H_Å": 0.755, "Bader_charge_e": 0.0}]}, "end_over_the_start_eV": {"r²SCAN": 0.13, "HSE06": 0.23, "DD-PBE0": 0.22, "HISS": 0.26, "HSE06, relaxed": 0.23}, "barrier_eV": {"r²SCAN": 0.29, "HSE06": 0.38, "DD-PBE0": 0.38, "HISS": 0.41, "HSE06, relaxed": 0.38}, "barrier's_range_across_methods": {"eV": 0.13, "percent_of_their_mean": 34}, "repeats": [{"method": "Exact exchange with RPA correlation in our DFT code, on r²SCAN's orbitals, with a screening cutoff of 200 eV and at the same k-point and structures. The program warns of so coarse a mesh, but in one InGaZnO₄ cell a 2×2×2 one moved a level and two barriers by under 0.01 eV (about 1% of a barrier).", "barrier_eV": 0.11}], "zero-point_change_eV": -0.1, "other_saddles_that_slow_it": [{"over_r²SCAN's_highest_eV": {"r²SCAN": -0.05, "HSE06": -0.06, "DD-PBE0": -0.05, "HISS": -0.04}, "imaginary_wavenumber_cm⁻¹": 190, "zero-point_change_eV": -0.09, "prefactor_THz": {"100 °C": 79.0, "250 °C": 48.0, "400 °C": 38.0}}], "rates": {"100 °C": {"prefactor_THz": 95.0, "log10_of_the_rate_per_second": {"r²SCAN": 10.0, "HSE06": 8.8, "DD-PBE0": 8.8, "HISS": 8.3, "HSE06, relaxed": 8.7}, "range_in_decades": 1.7, "H's_rate_over_D's": 1.7}, "250 °C": {"prefactor_THz": 67.0, "log10_of_the_rate_per_second": {"r²SCAN": 10.9, "HSE06": 10.0, "DD-PBE0": 10.0, "HISS": 9.6, "HSE06, relaxed": 10.0}, "range_in_decades": 1.2, "H's_rate_over_D's": 1.4}, "400 °C": {"prefactor_THz": 62.0, "log10_of_the_rate_per_second": {"r²SCAN": 11.4, "HSE06": 10.8, "DD-PBE0": 10.7, "HISS": 10.4, "HSE06, relaxed": 10.7}, "range_in_decades": 1.0, "H's_rate_over_D's": 1.3}}, "notes": ["Its rates, and H's over D's (in r²SCAN), count the other saddle given too, while the barrier and the prefactor beside them are those of r²SCAN's highest alone. A height over it is from single points at both saddles, as the search left them, with spin tested only at a narrow gap. Relaxed HSE06 takes HSE06's."]}, {"hop": "H moves among the metals", "saddles_on_the_way": 2, "places_move,_whichever_atoms_take_them,_by_Å": {"the hydroxyl's O": 0.08, "the proton": 0.42, "the hydride": 1.65}, "film's_change": {"furthest_move": "O by 0.35 Å"}, "saddle": {"its_unstable_mode_moves_most": "H", "hydrogen": [{"nearest_O_Å": 1.297, "next_O_Å": 2.81, "between_those_O_Å": 3.27, "nearest_O's_metals": "Zn at 1.93 Å (4 O), Zn at 1.96 Å (4 O), Zn at 2.01 Å (4 O)", "other_H_Å": 0.943, "Bader_charge_e": 0.37}, {"nearest_O_Å": 2.235, "its_metals": "In at 2.18 Å (4 O)", "other_H_Å": 0.943, "Bader_charge_e": -0.39}], "atoms_within_3.5_Å_of_the_moving_H_xyz": "H 0.00 0.00 0.00; H -0.19 0.05 0.92; O 0.29 0.10 -1.26; Zn 0.47 2.11 -1.15; In 1.17 1.37 1.97; Zn -1.09 -0.16 -2.58; O 0.23 2.71 0.70; Zn 1.74 -1.00 -2.00; O 2.14 -0.45 1.92; O -2.75 -1.11 0.16; Zn -1.37 -2.64 0.15; Zn 0.54 -1.71 2.62; O 0.36 -3.12 1.23; Zn -2.66 -0.41 2.04; Zn 3.43 -0.29 0.51", "imaginary_wavenumber_cm⁻¹": 714}, "end": {"hydrogen_is": "one H on metal and a hydroxyl", "hydrogen": [{"nearest_O_Å": 0.997, "next_O_Å": 3.01, "between_those_O_Å": 3.57, "nearest_O's_metals": "Zn at 1.97 Å (4 O), Zn at 2.02 Å (4 O), Zn at 2.10 Å (4 O)", "other_H_Å": 1.499, "Bader_charge_e": 0.57}, {"nearest_O_Å": 2.456, "its_metals": "In at 1.89 Å (4 O)", "other_H_Å": 1.499, "Bader_charge_e": -0.46}]}, "end_over_the_start_eV": {"r²SCAN": 0.12, "HSE06": 0.11, "DD-PBE0": 0.11, "HISS": 0.14, "HSE06, relaxed": 0.12}, "barrier_eV": {"r²SCAN": 0.33, "HSE06": 0.43, "DD-PBE0": 0.44, "HISS": 0.54, "HSE06, relaxed": 0.44}, "barrier's_range_across_methods": {"eV": 0.21, "percent_of_their_mean": 48}, "zero-point_change_eV": -0.15, "other_saddles_that_slow_it": [{"over_r²SCAN's_highest_eV": {"r²SCAN": -0.09, "HSE06": -0.11, "DD-PBE0": -0.11, "HISS": -0.16}, "imaginary_wavenumber_cm⁻¹": 190, "zero-point_change_eV": -0.09, "prefactor_THz": {"100 °C": 79.0, "250 °C": 48.0, "400 °C": 38.0}}], "rates": {"100 °C": {"prefactor_THz": 450.0, "log10_of_the_rate_per_second": {"r²SCAN": 10.0, "HSE06": 8.8, "DD-PBE0": 8.7, "HISS": 7.3, "HSE06, relaxed": 8.7}, "range_in_decades": 2.7, "H's_rate_over_D's": 2.5}, "250 °C": {"prefactor_THz": 160.0, "log10_of_the_rate_per_second": {"r²SCAN": 10.8, "HSE06": 9.9, "DD-PBE0": 9.9, "HISS": 9.0, "HSE06, relaxed": 9.9}, "range_in_decades": 1.9, "H's_rate_over_D's": 1.9}, "400 °C": {"prefactor_THz": 96.0, "log10_of_the_rate_per_second": {"r²SCAN": 11.3, "HSE06": 10.6, "DD-PBE0": 10.6, "HISS": 9.9, "HSE06, relaxed": 10.6}, "range_in_decades": 1.4, "H's_rate_over_D's": 1.6}}, "notes": ["Its rates, and H's over D's (in r²SCAN), count the other saddle given too, while the barrier and the prefactor beside them are those of r²SCAN's highest alone. A height over it is from single points at both saddles, as the search left them, with spin tested only at a narrow gap. Relaxed HSE06 takes HSE06's."]}, {"hop": "both H move", "saddles_on_the_way": 1, "places_move,_whichever_atoms_take_them,_by_Å": {"the hydroxyl's O": 2.11, "the proton": 1.58, "the hydride": 2.08}, "film's_change": {"furthest_move": "O by 2.13 Å", "move_over_0.5_Å": "2 O and 3 Zn", "bonds_broken": "4 Zn–O", "bonds_made": "2 In–O and 2 Zn–O"}, "saddle": {"its_unstable_mode_moves_most": "O", "hydrogen": [{"nearest_O_Å": 0.963, "next_O_Å": 2.36, "between_those_O_Å": 3.07, "nearest_O's_metals": "Zn at 1.90 Å (4 O), Zn at 1.92 Å (4 O)", "other_H_Å": 2.156, "Bader_charge_e": 0.57}, {"nearest_O_Å": 2.401, "its_metals": "Zn at 1.67 Å (3 O), Zn at 1.94 Å (4 O)", "other_H_Å": 2.156, "Bader_charge_e": -0.41}], "moving_O's_metals": "Zn at 1.90 Å (4 O), Zn at 1.92 Å (4 O)", "atoms_within_3.5_Å_of_the_moving_O_xyz": "O 0.00 0.00 0.00; H -0.30 -0.46 0.79; Zn -0.83 -0.74 -1.54; Zn 0.73 1.77 0.12; H 0.69 -2.29 0.22; Zn 1.96 -1.86 -0.78; O 0.67 2.06 2.03; O -0.10 0.28 -3.01; O -2.29 -1.63 1.24; O 0.03 2.82 -1.36; O -2.76 -0.50 -1.66; O 2.65 2.08 -0.45; Zn -0.79 -3.19 1.07", "imaginary_wavenumber_cm⁻¹": 106}, "end": {"hydrogen_is": "one H on metal and a hydroxyl", "hydrogen": [{"nearest_O_Å": 0.964, "next_O_Å": 2.17, "between_those_O_Å": 2.68, "nearest_O's_metals": "Zn at 1.97 Å (4 O), Zn at 2.03 Å (4 O), In at 2.34 Å (6 O)", "other_H_Å": 2.404, "Bader_charge_e": 0.57}, {"nearest_O_Å": 2.585, "its_metals": "Zn at 1.60 Å (3 O), Zn at 1.79 Å (4 O)", "other_H_Å": 2.404, "Bader_charge_e": -0.42}]}, "end_over_the_start_eV": {"r²SCAN": -0.34, "HSE06": -0.14, "DD-PBE0": -0.15, "HISS": -0.16, "HSE06, relaxed": -0.15}, "barrier_eV": {"r²SCAN": 0.45, "HSE06": 0.5, "DD-PBE0": 0.5, "HISS": 0.56, "HSE06, relaxed": 0.5}, "barrier's_range_across_methods": {"eV": 0.12, "percent_of_their_mean": 23}, "zero-point_change_eV": -0.05, "rates": {"100 °C": {"prefactor_THz": 70.0, "log10_of_the_rate_per_second": {"r²SCAN": 7.8, "HSE06": 7.1, "DD-PBE0": 7.1, "HISS": 6.2, "HSE06, relaxed": 7.1}, "range_in_decades": 1.6, "H's_rate_over_D's": 0.9}, "250 °C": {"prefactor_THz": 70.0, "log10_of_the_rate_per_second": {"r²SCAN": 9.5, "HSE06": 9.0, "DD-PBE0": 9.0, "HISS": 8.4, "HSE06, relaxed": 9.0}, "range_in_decades": 1.1, "H's_rate_over_D's": 0.9}, "400 °C": {"prefactor_THz": 74.0, "log10_of_the_rate_per_second": {"r²SCAN": 10.5, "HSE06": 10.1, "DD-PBE0": 10.1, "HISS": 9.6, "HSE06, relaxed": 10.1}, "range_in_decades": 0.9, "H's_rate_over_D's": 0.9}}}]}], "note_on_the_runs": "A run of rough relaxations has up to four, with the time of all and the steps of the longest.", "run_times": ["rough r²SCAN relaxations of a search, in our DFT code, 27 runs (155 atoms): 86 to 699 s each on 8 vCPUs (AMD EPYC, Intel Xeon).", "rough r²SCAN bands, with their saddles and descents, in our DFT code, 50 runs (155 atoms): 111 to 2,778 s each on 8 vCPUs (AMD EPYC, Intel Xeon).", "r²SCAN saddle search and single point, in our DFT code, 4 runs (155 atoms): 176 to 325 s each on 8 vCPUs (AMD EPYC).", "single points in HSE06, DD-PBE0, HISS, with the search for lower states, in our DFT code, 6 runs (155 atoms): 34 to 38 s each on one H200.", "HSE06 saddle search and single point, in our DFT code, 3 runs (155 atoms): 21 to 24 s each on one H200.", "r²SCAN relaxation and single point, in our DFT code, 3 runs (155 atoms): 157 to 219 s each on 8 vCPUs (AMD EPYC).", "HSE06 relaxation and single point, in our DFT code, 3 runs (155 atoms): 19 s each on one H200.", "the whole cell's rough r²SCAN force constants, by finite differences, in our DFT code, 4 runs (155 atoms): 136 to 152 s each on one H200.", "single point with r²SCAN, then the RPA, in our DFT code, 2 runs (155 atoms): 66 to 68 s each on one H200.", "the whole cell's rough r²SCAN force constants, by finite differences, in our DFT code (155 atoms): 149 s on one H100.", "single points in r²SCAN, HSE06, DD-PBE0, HISS, with the search for lower states, in our DFT code, 3 runs (155 atoms): 41 to 62 s each on one H100."]}